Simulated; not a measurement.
{"reaction": "Al(CH3)3 + PH3 → Al(CH3)2(PH2) + CH4", "what": "Protolysis in the gas: the PH2 of PH3 takes the place of CH3 on Al, and that leaves with its H.", "about": "One reaction of two uncharged molecules in the gas. The first is a precursor for atomic layer or chemical vapour deposition, a fragment of one or the product of its earlier exchanges, and the other a co-reactant, etchant, by-product or radical that it may meet. Such reactions run where doses overlap, and are only analogues of those on a surface. The reaction was listed by rule, so the same pair may react faster in another way, and its molecules may never have been made. Each is taken as a monomer, though some, such as BH3 and many of Al's, dimerise. Formulas show which atoms are joined, and no multiple bonds.", "method": {"program": "PySCF 2.15.1, in Gaussian basis sets with density fitting. Elements beyond Kr have scalar-relativistic core potentials, and lighter ones no relativity.", "search": "The learned potential OrbMol-v2 searched each molecule's shapes, conformers and spins. It sought the path from random guesses with the bonds half made, and by drawing the free molecules together, and followed each saddle down on both sides. Isomers of one complex are taken to interconvert freely.", "structures": "The lowest few forms of each molecule and the lowest path's saddles were relaxed in ωB97X-D3(BJ), in def2-TZVP with def2-SVP on C and H. So were that path's intermediates, and the reactants' complex and the deepest one where the potential binds them by over 34 kJ/mol, in one whole spin. That functional also gave the harmonic vibrations (by finite differences), the dipoles, the Mayer bond orders and the Hirshfeld charges, whose free atoms are spherical, spin-restricted Hartree–Fock ones.", "energies": "Single points on those structures in def2-TZVPD, with no counterpoise correction. ωB97M-V is the main method, and each molecule has the spin that is lowest in it. Open shells are unrestricted, and so is a singlet saddle, pair's complex or molecule with a partly filled d shell, where ωB97X-D3(BJ) finds that lower. Those states were tested for stability only in that functional, from which the others start. The d⁰ molecules of Cr, Ru and Os were tested too, unless a doubt says otherwise, but are taken as open shells only where all four functionals prefer that by 8 kJ/mol or more, since exact exchange favours it. Other singlet molecules are restricted and untested. r²SCAN has no exact exchange, and usually puts barriers too low. Spin–orbit coupling is left out, but for the levels of free O, OH and halogen atoms, which are from separate first-order PBE0 runs in our DFT code.", "CCSD(T)": "On restricted Hartree–Fock orbitals with a frozen core, in def2-TZVPP, plus MP2's change on going to def2-QZVPP. It isn't extrapolated to a complete basis. Transition metals' outer s and p shells, and the d shells of Ga to Br and In to I, are correlated in these valence bases with no counterpoise correction, which overbinds their saddles and complexes (by up to 26 kJ/mol, or 39%, in a few tests in MP2).", "thermal_terms": "Ideal gases at 1 bar, of rigid rotors with unscaled harmonic vibrations, each in one conformer. The entropy of modes under about 100 cm⁻¹ is damped by Grimme's formula. All the methods share these terms.", "rates": "Transition-state theory from the free reactants over each saddle, with Eckart's tunnelling. That is in series with their meeting, as hard spheres 5 Å across, and with the products' parting, by detailed balance with such a meeting (or for a single product, with its falling apart at kT/h). They're forward rates, in the limit of high pressure, with any complex in a steady state. An error of 10 kJ/mol changes one eightfold at 300 °C. The shared entropies' error can be tenfold too, and isn't in the spread."}, "known_errors": ["Against measurements on small molecules, ωB97M-V missed three of our five marks. Its reaction enthalpies are off by 7 kJ/mol on average (8%) in 27 cases with no transition metal, which passed, and by 20 (24%) in 14 with one, which missed. Its 16 rates of abstraction are off threefold on average, which passed. Its 12 other rates are off twentyfold, and their changes between like cases by 106%, which missed. The worst are its only two of transition metals: Ti(NMe2)4 with NH3 is ten million times too slow, for no known reason, and Fe(CO)4 with H2, which changes spin, 20,000 times too fast. Its 20 activation energies are off by 7 kJ/mol (42%), which missed. In that order CCSD(T), which lacks that Ti case, is off by 6%, 16%, elevenfold, eightfold and 21%. Four more cases have no calculated rate. Nearly all the rates are of silanes and germanes, and none is of Mo, W, Ru, Rh or Ir, nor of an exchange between centres, a silylation, an addition to an oxo or a transfer of O.", "In 47 random cases with a rate, most of them small, a separate search from other random starts gave one over ten times higher in 1 (2%), by 300,000 times, and over ten times lower in 2.", "DFT refines only the potential's lowest saddle for a stage, unless that fails. "], "molecules": {"Al(CH3)3": {"spin": "singlet", "reacting_bonds": ["Al–C 1.96 Å, order 1.05"], "dipole_D": 0.01, "symmetry_number": 6}, "PH3": {"spin": "singlet", "reacting_bonds": ["H–P 1.42 Å, order 0.98"], "dipole_D": 0.72, "symmetry_number": 3}, "Al(CH3)2(PH2)": {"spin": "singlet", "reacting_bonds": ["Al–P 2.32 Å, order 1.06"], "charges_e": ["Al +0.52"], "dipole_D": 1.58, "symmetry_number": 1}, "CH4": {"spin": "singlet", "reacting_bonds": ["H–C 1.10 Å, order 1.00"], "dipole_D": 0.0, "symmetry_number": 12}}, "reaction_enthalpy_at_298_K_kJ_mol": {"ωB97M-V": -46.7, "PW6B95-D3(BJ)": -54.0, "PBE0-D3(BJ)": -56.8, "r²SCAN-D4": -55.0, "CCSD(T)": -51.2, "range": "10.1 kJ/mol, 19% of their mean size", "signs": "agree"}, "of_which_zero_point_kJ_mol": 7.7, "reaction_entropy_at_298_K_J_mol_K": 0.6, "ωB97M-V_reaction_free_energy_at_1_bar_kJ_mol": {"100 °C": -47.1, "200 °C": -47.5, "300 °C": -47.8, "400 °C": -48.2}, "paths": [{"whole_spin": "singlet", "tries": 128, "path": "The lowest found. A lower one may exist.", "stages": [{"saddle_between": "the reactants' complex and the products' complex, by descents on the potential, whose saddle is like this one", "imaginary_mode_cm-1": "1278i", "enthalpy_over_the_free_reactants_at_298_K_kJ_mol": {"ωB97M-V": 91.1, "PW6B95-D3(BJ)": 77.2, "PBE0-D3(BJ)": 61.1, "r²SCAN-D4": 55.6, "CCSD(T)": 90.0, "range": "35.5 kJ/mol, 47% of their mean size", "signs": "agree"}, "of_which_zero_point_kJ_mol": 3.6, "entropy_at_298_K_J_mol_K": -151.4, "parting": ["Al–C 2.10 Å, order 0.67", "H–P 1.76 Å, order 0.46"], "forming": ["Al–P 2.49 Å, order 0.52", "H–C 1.53 Å, order 0.29"], "other_bonds_between_the_two": ["Al–H 1.72 Å, order 0.23"], "charge_on_the_first_reactants_atoms_e": 0.0, "structure_Å": "Al 0.00 0.00 0.00; C 1.27 1.40 0.46; H 1.65 1.93 -0.44; H 0.82 2.16 1.12; H 2.15 0.99 0.98; C 0.17 -1.47 -1.26; H -0.77 -2.03 -1.37; H 0.94 -2.19 -0.94; H 0.46 -1.12 -2.27; C -0.95 -0.68 1.75; H -0.02 -1.22 2.02; H -1.16 0.01 2.57; H -1.74 -1.44 1.70; P -2.07 1.21 -0.69; H -3.19 0.33 -0.70; H -2.53 2.06 0.34; H -1.57 0.20 0.67"}], "lowest_complexes_found": [{"what": "the reactants' complex", "enthalpy_over_the_free_reactants_at_298_K_kJ_mol": {"ωB97M-V": -37.8, "PW6B95-D3(BJ)": -42.2, "PBE0-D3(BJ)": -47.9, "r²SCAN-D4": -45.3, "range": "10.1 kJ/mol, 23% of their mean size", "signs": "agree"}, "entropy_at_298_K_J_mol_K": -141.0, "parting": ["Al–C 1.97 Å, order 1.03", "H–P 1.41 Å, order 0.96"], "forming": ["Al–P 2.56 Å, order 0.39", "H–C 3.89 Å, order 0.00"], "charge_on_the_first_reactants_atoms_e": -0.28}]}], "rates": {"°C": [100, 200, 300, 400], "log10_rate_constant_cm3_per_molecule_and_s": {"ωB97M-V": [-26.5, -23.7, -21.9, -20.5], "PW6B95-D3(BJ)": [-24.5, -22.2, -20.6, -19.4], "PBE0-D3(BJ)": [-22.3, -20.4, -19.1, -18.2], "r²SCAN-D4": [-21.5, -19.8, -18.6, -17.7], "CCSD(T)": [-26.3, -23.6, -21.8, -20.4], "range": [5.0, 3.9, 3.3, 2.8]}, "ωB97M-V_log10_chance_per_collision": [-17.1, -14.5, -12.6, -11.3], "ωB97M-V_limited_at_300_°C_by": "a saddle", "ωB97M-V_tunnelling_factor_at_the_highest_saddle": [3.5, 2.0, 1.6, 1.4]}, "run_times": ["search over shapes, conformers and spins, with the learned potential OrbMol-v2, 4 runs (4 to 13 atoms): 9 to 27 s each on 4 vCPUs (AMD EPYC, Intel Xeon).", "ωB97X-D3(BJ) relaxations and vibrations, and single points in four functionals, in PySCF, 4 runs (4 to 13 atoms): 15 to 424 s each on 4 vCPUs (AMD EPYC, Intel Xeon).", "search for a reaction's path, with the learned potential OrbMol-v2, 2 runs (17 atoms): 364 to 568 s each on 16 vCPUs (AMD EPYC).", "ωB97X-D3(BJ) saddle search and vibrations, and single points in four functionals, in PySCF (17 atoms): 460 s on 8 vCPUs (AMD EPYC).", "ωB97X-D3(BJ) relaxation of a complex, its vibrations, and single points in four functionals, in PySCF (17 atoms): 444 s on 8 vCPUs (AMD EPYC).", "CCSD(T) in a triple-zeta basis, and MP2 in that and a quadruple-zeta one, in PySCF (17 atoms): 930 s on 16 vCPUs (AMD EPYC).", "CCSD(T) in a triple-zeta basis, and MP2 in that and a quadruple-zeta one, in PySCF, 2 runs (12 to 13 atoms): 214 to 398 s each on 8 vCPUs (AMD EPYC).", "CCSD(T) in a triple-zeta basis, and MP2 in that and a quadruple-zeta one, in PySCF, 2 runs (4 to 5 atoms): 7 s each on 4 vCPUs (AMD EPYC)."]}